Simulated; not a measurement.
{"formula": "Ba2AlAsSe5", "space_group": "Pnma", "property": "orbital make-up of the electronic states", "method": {"name": "r²SCAN+rVV10, with Löwdin's projections of the states", "program": "our DFT code", "known_error": "In our tests on 61 crystals, our DFT code and VASP agreed within 0.05 eV on a centre and 1 point on a share nine times in ten, but another choice of orbitals often changes a share by 10 to 60% of itself, and typically moves a centre by 0.1 eV, or by 0.3 for an early metal's d and 0.7 for a metal's p."}, "notes": ["Our DFT code projects the states on free atoms' orbitals, made orthogonal by Löwdin's method, and our own script averages over energy, so counts and shares are approximate.", "A shell's centre is the mean energy of the middle 80% of its filled states, over all its element's atoms, and its marks are the means around their 10% and 90% points. Its count includes its share of the bonds, so a formally empty shell has one too.", "Energies are from the valence-band top, and states are counted down to −17 eV. A shell may have gaps between its marks, so its centre is a mean and needn't be a level. Weight in a distant band can pull a mark far out, and the centre too.", "The shares of the highest filled and the lowest empty state are means over any states that are degenerate with them. Those within 0.3 eV can differ, since a flatter band nearby can outweigh that state.", "The rest of the states lies in shells that aren't named, such as most elements' outer s, or in no orbital, as between the atoms. Most metals' empty p shells aren't projected on, so their neighbours' counts and shares take in part of that weight.", "The empty d shell of Ba is projected on for the shares, and not for the counts.", "The d shell of Ba is wide enough to take in part of the neighbours' states, so its weight in the filled states can be too high.", "These states are calculated without spin–orbit coupling, which would split Ba 5p and Se 4p.", "The remaining notes are on the crystal's structure and ground state.", "The gap in r²SCAN+rVV10 is typically 20 to 30% too narrow, by our tests."], "structure": {"cell": {"a": 12.698, "b": 8.993, "c": 9.229}, "sites": [["Ba", "8d", 0.174, 0.0064, 0.1322], ["Al", "4c", 0.4029, 0.25, 0.3334], ["As", "4c", 0.4614, 0.25, -0.0039], ["Se", "4c", 0.0097, 0.25, 0.9606], ["Se", "4c", 0.2237, 0.25, 0.3977], ["Se", "4c", 0.2871, 0.25, 0.8966], ["Se", "8d", 0.0578, 0.5458, 0.6731]], "relaxed_in": "r²SCAN+rVV10", "starting_structure": "a guess, made by putting other elements into another crystal's structure, and relaxing or resizing it with learned potentials"}, "values": {"filled_shells": {"Ba 5p": {"electrons_per_atom": 6.0, "centre_eV": -12.12, "lower_mark_eV": -12.7, "upper_mark_eV": -11.3}, "Al 3p": {"electrons_per_atom": 1.8, "centre_eV": null, "lower_mark_eV": null, "upper_mark_eV": -1.6}, "As 4s": {"electrons_per_atom": 1.8, "centre_eV": -9.82, "lower_mark_eV": -14.0, "upper_mark_eV": -2.7}, "As 4p": {"electrons_per_atom": 2.8, "centre_eV": null, "lower_mark_eV": null, "upper_mark_eV": -0.8}, "Se 4p": {"electrons_per_atom": 4.9, "centre_eV": -1.56, "lower_mark_eV": -4.1, "upper_mark_eV": -0.4}}, "shares_within_0.3_eV_of_the_valence_band_top_percent": {"Se 4p": 79, "As 4p": 10, "As 4s": 4, "Ba 5d": 3, "Al 3p": 1, "the rest": 3}, "shares_within_0.3_eV_of_the_conduction_band_bottom_percent": {"As 4p": 34, "Se 4p": 26, "Ba 5d": 20, "As 4s": 5, "Al 3p": 3, "the rest": 12}, "shares_of_the_highest_filled_state_percent": {"Se 4p": 74, "As 4p": 13, "As 4s": 5, "Ba 5d": 4, "Al 3p": 1, "the rest": 3}, "shares_of_the_lowest_empty_state_percent": {"As 4p": 30, "Ba 5d": 27, "Se 4p": 24, "As 4s": 5, "Al 3p": 3, "the rest": 11}}, "ground_state": {"method": "r²SCAN+rVV10", "program": "our DFT code", "energy_above_hull_meV_per_atom": 0, "magnetic_order": "none"}, "notes_on_the_results": {"notes": ["Part of Al 3p lies far down, among the s bands, which pull its lower mark down to −12.8 eV, and can pull its centre too, which comes out at −5.76 eV, so neither is given as a value.", "Part of As 4p lies far down, among the s bands, which pull its lower mark down to −10.2 eV, and can pull its centre too, which comes out at −3.57 eV, so neither is given as a value.", "The highest energy at which Ba 5p holds most of the states is −11.73 eV, with no empty range between that and the next filled states."]}, "run_times": {"this_property": ["Our DFT code, r²SCAN+rVV10 single point with density of states, 2 runs (36 atoms, 3×3×3 k-mesh, 210-point k-mesh for the density of states): 3.3 to 4.5 min each on 16 vCPUs (Intel Xeon).", "Of these, the runs added for the analysis of the shells (methods run: r²SCAN+rVV10) used 71 vCPU-minutes.", "Of these, the runs added for the analysis of the band edges (methods run: r²SCAN+rVV10) used 53 vCPU-minutes.", "A calculation may also rest on runs that weren't added for it."]}}